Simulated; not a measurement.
{"film": "amorphous In–Ga–Zn oxide (In:Ga:Zn = 4:1:1)", "defect": "one F in place of an O", "series": "F atoms in place of O in amorphous In–Ga–Zn oxide (In:Ga:Zn = 4:1:1), from site to site", "method": "Plane-wave PAW DFT in our DFT code, at the one k-point (¼, ¼, ¼) and at the film's own fixed lattice. r²SCAN found the structures, with the middle of a smooth cutoff at 330 eV in the searches and then at 540 eV. HSE06, DD-PBE0 and HISS are single points at those structures, at 510 eV. DD-PBE0 has 1/ε∞ = 0.257 of exact exchange, by the film's calculated ε∞, and HISS is a double range-separated hybrid. An even number of electrons was relaxed without spin, and then tested for a lower magnetic state in r²SCAN, but not in the hybrids. \"HSE06, relaxed\" is no single point, but has each structure converged again in HSE06. At each charge DFT relaxed starting structures about the site. Where a first round of those gave a form of the wanted sort, with an even number of electrons, a learned potential proposed more. The lowest form of that sort was taken, which needn't be the lowest in the cell. Where hops were searched, it then settled, step by step, into any lower minimum that it reaches with its charge kept, either over less than 0.2 eV or, if that minimum is no hop away, by a way no higher than its lowest hop. The film wasn't annealed about it. At +1 it's the ion F⁻ at the chosen O's site, or within 2.5 Å of it. At −1, r²SCAN searched for a form that traps two further electrons on metals, of which one lies within 4.2 Å of that site or of the ion. Where there is none, or the level (+1/−1) lies over the conduction edge, it's a shallow donor as far as this search shows, and any such trap is at most metastable. Its starts had the ion at or beside its site, so that form and level are for an ion that has had no time to diffuse away. Parting into a neutral vacancy and a distant ion is often lower, and is estimated apart, where both were calculated. That adds the vacancy's formation energy to that of the added ion that is its cell's lowest in r²SCAN, with no interaction or barrier. Charge 0 wasn't searched, since all three traps of one electron that we tested gave it to the band in a larger cell. A hop moves the defect by over 1.5 Å, or changes which anions are bonded to each other. It keeps its charge all the way, and in r²SCAN has a barrier back of at least 0.15 eV. Ways on which the charge leaves for a band weren't aimed at, and don't count. A move of under 2.5 Å counts only if the ion both loses a metal and gains one. Changing places with an O was hardly searched. A hop may only cross the void that it's in, and leaving that can take several times as much, so the lowest doesn't show how mobile it is. Its hops were aimed at places between the film's atoms. Most leave its own site vacant, though an O may move in. Those by way of a second vacancy, which may be far lower, weren't searched. A hop's barrier is r²SCAN's highest saddle over the start, with no zero-point energy or correction for images. Where it has several, those within 0.1 eV of that one were tested too, and some lower ones, as where its prefactor is large. Its rate adds the waiting time over any of them that lengthens the wait by a quarter or more in some method. An untested one may still be the slowest. A rate is along that one way, and counts no time in any minimum but the start. A hop's end may fall further. A single hop may be undone, so these aren't the activation energies of diffusion. Climbing-image nudged elastic bands (NEBs) ran towards the likeliest neighbouring minima. A saddle was sought at each hump, and any that converged was relaxed down both sides, until saddles, or NEBs with no hump, joined the two ends, or a few rounds had run. The lowest hops found are given, with each sort of end in turn. Rates are from harmonic transition-state theory with quantum modes and no thermal expansion, times Skodje and Truhlar's tunnelling factor for a parabolic barrier. A prefactor is one saddle's rate divided by exp(−barrier/kT), so it includes the zero-point energy, which the barrier leaves out. Every method's rate has r²SCAN's prefactor, in which any other mode within 15 cm⁻¹ of zero counts as 15. The modes are the whole cell's, at the lower cutoff. Structures and charges are r²SCAN's. A way that was still unjoined after a few rounds of NEBs was dropped, unless those put it under every joined hop, in which case more were run. In, Ga and Zn count as bonded to O, F or N within 2.65, 2.35 and 2.5 Å, and to Cl within 0.35 more. Two anions are bonded within 2.1 Å, or 2.3 with Cl. A metal's count of O leaves out an added O₂. Its bond to O is broken or made if it passes that length by 0.15 Å on both sides.", "film's_making": "The film is modelled by 7 cubic, periodic and stoichiometric cells of 174 atoms, with no surface and no hydrogen of their own. A learned potential cooled each from a melt, at 10 K/ps from 1,900 to 700 K, at no pressure. 1 more of this film's cells was dropped for beginning to crystallise. r²SCAN relaxed the cells to zero pressure, though a cube keeps a shear stress of about 1 GPa, and aged them: it put a vacancy (neutral, and +2) or a proton at each O, or a hydride beside each metal atom, relaxed, undid that and relaxed again, and kept any form that was over 0.04 eV lower with no O–O or metal–metal bond. A wider search can still find lower ones. A sputtered or ALD film isn't made so, and its structure may differ.", "known_errors": "At 14 sites of seven such defects in two compositions, r²SCAN's search was repeated with about twice the starts and paths. Two, of F and Cl in an O's place, found lower starts and hadn't ended. Of the others' 14 lowest barriers, eight stayed within 0.05 eV, and six fell, by 3 to 23%, so a lower hop is often missed. Converged again in cells four times as large, in r²SCAN at the lower cutoff, 13 barriers moved by 0.06 eV (root mean square; 4% of their mean), and one of them by about 20%. Another, which moves 26 atoms, didn't converge there. At the same structures, 94 r²SCAN barriers, none of them O₂'s, differed in VASP by 0.05 eV (root mean square; 4% of their mean), and the oxide ion's by 9%. Against the RPA at the same structures, 131 barriers of F, Cl, N₂ and the oxide ion differed by 8% in r²SCAN, 4% in HSE06, 5% in DD-PBE0 and 14% in HISS (root mean squares, over their mean of 1.3 eV). These defects' prefactors weren't tested, and nor was the harmonic approximation.", "lab_check": "We know of no measured barrier or rate that is surely this defect's, so these values are unchecked.", "cell": {"atoms": "In48 Ga12 Zn12 O102", "side_Å": 13.16, "film's_density_g/cm³": 6.37}, "site": "cell 1, site 140 (InGa2), an O that was chosen at random, apart from its cell's others", "charges": [{"charge": "+1", "start": {"it_is": "a fluoride ion", "its_anions": [{"atom": "F", "its_metals_(and_how_many_O_each_has)": "Ga at 1.97 Å (4 O), Ga at 2.21 Å (4 O), In at 2.30 Å (5 O)", "Bader_charge_e": -0.8}]}, "search": "18 relaxations at neighbouring places, 19 NEBs and 20 saddles, some of which may be the same", "hops": [{"hop": "F moves to another place", "its_move_Å": 1.72, "its_metals": {"kept": "InGa", "lost": "Ga", "gained": "In"}, "from_its_site_at_the_start_and_the_end_Å": [0.2, 1.7], "an_O_ends_within_1_Å_of_where_it_was": false, "saddles_on_the_way": 2, "film's_change": {"furthest_move": "O by 1.88 Å", "move_over_0.5_Å": "6 O, 1 F, 1 Zn and 1 In", "bonds_broken": "4 In–O and 3 Zn–O", "bonds_made": "3 In–O, 1 Ga–O and 3 Zn–O"}, "saddle": {"its_unstable_mode_moves_most": "O", "its_anions": [{"atom": "F", "its_metals_(and_how_many_O_each_has)": "Ga at 1.90 Å (3 O), In at 2.09 Å (5 O)", "Bader_charge_e": -0.8}], "moving_O's_metals": "Ga at 1.80 Å (3 O), In at 2.14 Å (5 O), In at 2.45 Å (6 O)", "atoms_within_3.5_Å_of_the_moving_O_xyz": "O 0.00 0.00 0.00; Ga 0.67 1.56 -0.58; In -0.30 -1.71 1.24; In -2.03 -0.49 -1.29; O -0.38 -0.40 -2.53; O -0.99 -2.39 -0.60; O -0.32 2.57 0.70; O -0.48 -0.16 2.76; In -1.87 1.37 1.79; O -2.98 0.05 0.46; F 2.20 2.02 0.45; Zn 0.32 -2.16 -2.11; In 2.89 -1.38 -0.12; O 1.67 -2.45 1.23; O 1.44 2.17 -2.12", "imaginary_wavenumber_cm⁻¹": 118}, "end": {"it_is": "a fluoride ion", "its_anions": [{"atom": "F", "its_metals_(and_how_many_O_each_has)": "Ga at 2.00 Å (4 O), In at 2.33 Å (5 O), In at 2.37 Å (5 O)", "Bader_charge_e": -0.8}]}, "end_over_the_start_eV": {"r²SCAN": 0.66, "HSE06": 0.65, "DD-PBE0": 0.65, "HISS": 0.67, "HSE06, relaxed": 0.66}, "barrier_eV": {"r²SCAN": 0.94, "HSE06": 0.9, "DD-PBE0": 0.9, "HISS": 0.81, "HSE06, relaxed": 0.9}, "barrier's_range_across_methods": {"eV": 0.12, "percent_of_their_mean": 14}, "zero-point_change_eV": 0.02, "rates": {"100 °C": {"prefactor_THz": 0.93, "log10_of_the_rate_per_second": {"r²SCAN": -0.7, "HSE06": -0.2, "DD-PBE0": -0.2, "HISS": 1.0, "HSE06, relaxed": -0.2}, "range_in_decades": 1.7}, "250 °C": {"prefactor_THz": 1.0, "log10_of_the_rate_per_second": {"r²SCAN": 3.0, "HSE06": 3.3, "DD-PBE0": 3.3, "HISS": 4.2, "HSE06, relaxed": 3.4}, "range_in_decades": 1.2}, "400 °C": {"prefactor_THz": 1.0, "log10_of_the_rate_per_second": {"r²SCAN": 5.0, "HSE06": 5.2, "DD-PBE0": 5.3, "HISS": 5.9, "HSE06, relaxed": 5.3}, "range_in_decades": 0.9}}}], "barriers_of_the_other_hops_that_were_found,_in_r²SCAN_at_the_lower_cutoff_eV": [1.13, 2.06, 2.06, 2.27], "notes": ["r²SCAN's search also met a minimum 0.60 eV under the start, with the defect 2.9 Å away and 3 of the atoms moved by over 0.5 Å."]}], "note_on_the_runs": "A run of rough relaxations has up to four, with the time of all and the steps of the longest.", "run_times": ["rough r²SCAN relaxations of a search, in our DFT code, 5 runs (174 atoms): 506 to 2,774 s each on 4 vCPUs (AMD EPYC, Intel Xeon).", "rough r²SCAN bands, with their saddles and descents, in our DFT code, 19 runs (174 atoms): 247 to 4,741 s each on 4 vCPUs (AMD EPYC, Intel Xeon).", "r²SCAN saddle search and single point, in our DFT code (174 atoms): 406 s on 8 vCPUs (Intel Xeon).", "single points in HSE06, DD-PBE0, HISS, with the search for lower states, in our DFT code, 2 runs (174 atoms): 68 to 81 s each on one H100.", "HSE06 saddle search and single point, in our DFT code (174 atoms): 33 s on one H100.", "r²SCAN relaxation and single point, in our DFT code (174 atoms): 283 s on 8 vCPUs (Intel Xeon).", "HSE06 relaxation and single point, in our DFT code (174 atoms): 34 s on one H100.", "the whole cell's rough r²SCAN force constants, by finite differences, in our DFT code, 2 runs (174 atoms): 243 to 249 s each on one H100."]}